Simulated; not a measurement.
{"film": "amorphous In–W oxide (In:W = 14:1)", "defect": "an oxygen vacancy", "series": "Oxygen vacancies in amorphous In–W oxide (In:W = 14:1), from site to site", "method": "Plane-wave PAW DFT in our DFT code, at the one k-point (¼, ¼, ¼) and at the film's own fixed lattice. r²SCAN found the structures, with the middle of a smooth cutoff at 330 eV in the searches and then at 540 eV. HSE06, DD-PBE0 and HISS are single points at those structures, at 510 eV. DD-PBE0 has 1/ε∞ = 0.24 of exact exchange, by the film's calculated ε∞, and HISS is a double range-separated hybrid. An even number of electrons was relaxed without spin, and then tested for a lower magnetic state in r²SCAN, but in the hybrids' single points only at saddles with a narrow gap, and where W has about a fifth or more of r²SCAN's highest filled level. \"HSE06, relaxed\" is no single point, but has each structure converged again in HSE06. At each charge DFT relaxed starting structures about the site, and for a full shell that stayed there a learned potential proposed more. The lowest form at the site was taken, which needn't be the lowest in the cell. Where hops were searched, it then settled, step by step, into any lower minimum that it reaches with its electrons kept, either over less than 0.2 eV or, if that minimum is no hop away, by a way no higher than its lowest hop. Values are for the settled form unless they say otherwise. No search was made for single electrons on one or two W ions, which r²SCAN may not hold. A vacancy lies at that O site of the perfect film which is left over when all O are matched to those by the least movement, so it can move while trapped electrons stay on some of the same metals. An ionised one often settles at another site, and its main level then includes that move. Annealing, which wasn't done, would let an ionised one find lower sites and the glass close up further about it, and so raise its levels. Where no other start held two electrons, some moved metals or an O by 1 to 3 Å to make room for them, and how fast such a form arises is unknown. A hop moves an O or H by over 1.5 Å to another site, or changes what an H is bonded to. It keeps any trapped electrons at every minimum and saddle on its way, and in r²SCAN has a barrier back of at least 0.15 eV. Its barrier is r²SCAN's highest saddle over the start, with no zero-point energy or correction for images. Where it has several, those within 0.1 eV of that one were tested too, and some lower ones, as where its prefactor is large. Its rate adds the waiting time over any of them that lengthens the wait by a quarter or more in some method. An untested one may still be the slowest. A rate is along that one way, and counts no time in any minimum but the start. A hop's end may fall further. A single hop may be undone, so these aren't the activation energies of diffusion. Climbing-image nudged elastic bands (NEBs) ran towards the likeliest neighbouring minima. A saddle was sought at each hump, and any that converged was relaxed down both sides, until saddles, or NEBs with no hump, joined the two ends, or a few rounds had run. The lowest hops found are given, with each sort of end in turn. Rates are from harmonic transition-state theory with quantum modes and no thermal expansion, times Skodje and Truhlar's tunnelling factor for a parabolic barrier. A prefactor is one saddle's rate divided by exp(−barrier/kT), so it includes the zero-point energy, which the barrier leaves out. Every method's rate has r²SCAN's prefactor, in which any other mode within 15 cm⁻¹ of zero counts as 15. The modes are the whole cell's, at the lower cutoff. Structures and charges are r²SCAN's. A metal counts as bonded to O and to H within 2.65 and 2.45 Å for In and 2.55 and 2.25 Å for W. A bond to O is broken or made if it passes that by 0.15 Å on both sides. Coordinates are in Å from the O, the vacant site, the H or the middle of two H.", "film's_making": "The film is modelled by 6 cubic and periodic cells of 156 atoms, with no surface and no hydrogen of their own. They're fully oxidised (In at +3, W at +6), so no cation dopes them, and they have no carriers. A learned potential cooled each from a melt, at 30 K/ps from 1,900 to 700 K, at no pressure. Its cations began mixed at random, and cells so small can't show whether they would separate. 1 more of this film's cells was dropped for beginning to crystallise. r²SCAN relaxed the cells to zero pressure, though a cube keeps a shear stress, mostly of 1 to 2 GPa, and aged them: it put a vacancy (neutral, and +2) or a proton at each O, or a hydride beside each metal atom, relaxed, undid that and relaxed again, and kept forms that were over 0.04 eV lower with no O–O or metal–metal bond. A wider search can still find lower ones. A sputtered or ALD film isn't made so, and its structure may differ.", "known_errors": "A random sample of defects was repeated, across some tens of amorphous oxides of In or Sn with various other cations. At the same structures, 55 r²SCAN barriers differed in VASP by 0.04 eV (root mean square; 5% of their mean). Against the RPA at the same structures, 227 barriers differed by 14% of their mean in r²SCAN, 8% in HSE06, 7% in DD-PBE0 and 18% in HISS (root mean squares). On average r²SCAN's were 7% lower, and HISS's 7% higher. The following tests are of the same methods in amorphous In–Ga–Zn oxides, and not in this film. At 34 sites r²SCAN's search was repeated with twice the effort and another seed. Of their 50 lowest barriers, 37 stayed within 0.05 eV. The rest moved by a median of 24%, and three several-fold, mostly as the defect began in another form. At the full cutoff and with opposite finite differences, 12 hops' r²SCAN prefactors moved by 0.08 of a decade (root mean square; 20%), but the harmonic approximation itself wasn't tested. Converged again in cells eight times as large, in r²SCAN at the lower cutoff, 61 barriers moved by 0.10 eV (root mean square; 12% of their mean), and most where the defect rearranges the film widely. Nine more had saddles whose filled level lay over r²SCAN's conduction edge or within 0.3 eV of it, and at least four of those ionised. Even with their electrons kept at the defect, the nine fell by 25% on average (17% in HSE06 at those structures), and two by over 75%. ", "lab_check": "Nothing that this method gives for defects in this film has been checked against measurements. Against six measured amorphous oxides with Sn or Mg, HSE06's gaps were on average 31% too narrow, and HISS's and DD-PBE0's 12 and 15% off (root mean squares). What follows is of the same method in oxides of In, Ga and Zn alone. We found no measured barrier or rate that is known to be this defect's, so these values are unchecked. Models of films' anneals and transistors' drift that were built on like calculations have missed their tests against measurements.", "cell": {"atoms": "In56 W4 O96", "side_Å": 12.72, "film's_density_g/cm³": 7.04}, "site": "cell 6, site 139 (In3), an O that was chosen at random, apart from its cell's others", "charges": [{"charge": "+2", "start": {"vacant_O_site_in_the_perfect_film,_which_isn't_the_chosen_one": {"its_metals_(and_how_many_O_each_has)": "In at 2.14 Å (5 O), In at 2.16 Å (5 O), In at 2.23 Å (6 O), In at 2.37 Å (6 O)", "Bader_charge_e": -1.27, "electron's_potential_energy_over_the_mean_at_O_eV": 0.48}}, "search": "19 relaxations at neighbouring places, 27 NEBs and 22 saddles", "hops": [{"hop": "the vacancy moves", "saddles_on_the_way": 2, "film's_change": {"furthest_move": "O by 1.60 Å", "move_over_0.5_Å": "4 O and 2 In", "bonds_broken": "4 In–O and 1 W–O", "bonds_made": "5 In–O"}, "saddle": {"its_unstable_mode_moves_most": "O", "moving_O's_metals": "In at 2.06 Å (5 O), In at 2.06 Å (6 O)", "atoms_within_3.5_Å_of_the_moving_O_xyz": "O 0.00 0.00 0.00; In 1.96 -0.51 -0.33; In -1.05 -0.79 -1.58; O 2.08 1.50 0.84; O 1.17 -1.44 -2.16; In 0.87 2.71 -0.33; O -1.22 2.67 -0.33; O -1.07 0.83 2.65; In -0.77 -1.33 2.64; In 0.99 1.27 2.68; O -2.29 0.95 -2.14; O -2.94 -1.35 -0.65; O -0.31 -3.37 0.18", "imaginary_wavenumber_cm⁻¹": 116}, "end": {"metals_about_the_emptied_site": "In3"}, "end_over_the_start_eV": {"r²SCAN": 0.26, "HSE06": 0.18, "DD-PBE0": 0.19, "HISS": 0.09}, "barrier_eV": {"r²SCAN": 0.55, "HSE06": 0.55, "DD-PBE0": 0.56, "HISS": 0.56}, "barrier's_range_across_methods": {"eV": 0.01, "percent_of_their_mean": 2}, "zero-point_change_eV": -0.01, "rates": {"100 °C": {"prefactor_THz": 2.3, "log10_of_the_rate_per_second": {"r²SCAN": 4.9, "HSE06": 4.9, "DD-PBE0": 4.9, "HISS": 4.8}, "range_in_decades": 0.1}, "250 °C": {"prefactor_THz": 2.3, "log10_of_the_rate_per_second": {"r²SCAN": 7.0, "HSE06": 7.0, "DD-PBE0": 7.0, "HISS": 7.0}, "range_in_decades": 0.1}, "400 °C": {"prefactor_THz": 2.3, "log10_of_the_rate_per_second": {"r²SCAN": 8.2, "HSE06": 8.2, "DD-PBE0": 8.2, "HISS": 8.2}, "range_in_decades": 0.1}}}, {"hop": "the vacancy moves", "saddles_on_the_way": 2, "film's_change": {"furthest_move": "O by 2.70 Å", "move_over_0.5_Å": "6 O and 2 In", "bonds_broken": "8 In–O", "bonds_made": "7 In–O"}, "saddle": {"its_unstable_mode_moves_most": "O", "moving_O's_metals": "In at 2.05 Å (5 O), In at 2.27 Å (6 O), In at 2.57 Å (6 O)", "atoms_within_3.5_Å_of_the_moving_O_xyz": "O 0.00 0.00 0.00; In -1.89 -0.78 -0.02; In 1.77 -0.59 1.30; In 0.78 -1.75 -1.71; O 2.36 -0.69 -0.76; O 0.57 0.70 2.56; In -0.23 2.29 1.48; O -1.36 -1.52 -2.02; O 0.47 -2.34 1.91; In 2.58 1.68 -0.72; O -3.07 0.67 -0.95; O 1.39 1.94 -2.46; O 1.59 3.02 0.57; O -1.31 3.21 -0.16", "imaginary_wavenumber_cm⁻¹": 128}, "end": {"metals_about_the_emptied_site": "In4"}, "end_over_the_start_eV": {"r²SCAN": -0.12, "HSE06": -0.01, "DD-PBE0": -0.02, "HISS": 0.08}, "barrier_eV": {"r²SCAN": 0.86, "HSE06": 0.93, "DD-PBE0": 0.93, "HISS": 1.04}, "barrier's_range_across_methods": {"eV": 0.18, "percent_of_their_mean": 19}, "zero-point_change_eV": -0.03, "rates": {"100 °C": {"prefactor_THz": 12.0, "log10_of_the_rate_per_second": {"r²SCAN": 1.4, "HSE06": 0.5, "DD-PBE0": 0.5, "HISS": -1.0}, "range_in_decades": 2.4}, "250 °C": {"prefactor_THz": 11.0, "log10_of_the_rate_per_second": {"r²SCAN": 4.7, "HSE06": 4.0, "DD-PBE0": 4.1, "HISS": 3.0}, "range_in_decades": 1.7}, "400 °C": {"prefactor_THz": 10.0, "log10_of_the_rate_per_second": {"r²SCAN": 6.5, "HSE06": 6.0, "DD-PBE0": 6.1, "HISS": 5.2}, "range_in_decades": 1.3}}, "notes": ["At the end, relaxing in HSE06 led to another structure, with a move of 0.9 Å, so that has no value."]}], "notes": ["1 of the lowest hops didn't hold at the full cutoff.", "At the start, relaxing in HSE06 led to another structure, with a move of 0.5 Å, so that has no value."]}, {"charge": "0", "start": {"vacant_O_site_in_the_perfect_film": {"its_metals_(and_how_many_O_each_has)": "In at 2.11 Å (6 O), In at 2.18 Å (6 O), In at 2.19 Å (6 O)", "Bader_charge_e": -1.29, "electron's_potential_energy_over_the_mean_at_O_eV": 0.76}, "trapped_electrons": {"of_the_highest_filled_level": "In with 5 O has 17% (and gains 0.52 e), In with 4 O has 16% (and gains 0.52 e)", "closest_of_those_metals": "In–In at 3.00 Å, against 4.71 in the perfect film"}}, "search": "14 relaxations at neighbouring places, 6 NEBs and 7 saddles", "ionising": "It can give electrons to the conduction band. In r²SCAN the lowest such way found has its top 0.04 eV over the start. That is only an upper bound, and has no rate, since the band lies well over its true edge at this k-point.", "hops": "None with a converged saddle and its electrons trapped all the way was found within about 3.5 eV, which doesn't show that there is none.", "notes": ["The search went on past any minimum in which its electrons stayed on the same two metals, or in the same lone pair of a Sn, Sb or Ge, and counted that as its own site."]}], "note_on_the_runs": "A run of rough relaxations has up to four, with the time of all and the steps of the longest.", "run_times": ["rough r²SCAN relaxations of a search, in our DFT code, 11 runs (155 atoms): 137 to 2,269 s each on 4 vCPUs (AMD EPYC, Intel Xeon).", "rough r²SCAN bands, with their saddles and descents, in our DFT code, 33 runs (155 atoms): 286 to 5,471 s each on 4 vCPUs (AMD EPYC, Intel Xeon).", "r²SCAN saddle search and single point, in our DFT code, 3 runs (155 atoms): 492 to 730 s each on 8 vCPUs (Intel Xeon).", "single points in HSE06, DD-PBE0, HISS, with the search for lower states, in our DFT code, 5 runs (155 atoms): 45 to 61 s each on one H100.", "HSE06 saddle search and single point, in our DFT code, 2 runs (155 atoms): 30 to 40 s each on one H100.", "r²SCAN relaxation and single point, in our DFT code, 3 runs (155 atoms): 652 to 688 s each on 8 vCPUs (Intel Xeon).", "HSE06 relaxation and single point, in our DFT code, 3 runs (155 atoms): 22 to 26 s each on one H100.", "the whole cell's rough r²SCAN force constants, by finite differences, in our DFT code, 4 runs (155 atoms): 159 to 209 s each on one H100."]}